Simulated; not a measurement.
{"material": "C2/m CuAl(10-1) on R-3m MgCN₂(01-12)", "family": "metals on semiconductors and insulators", "design": {"substrate": "MgCN2", "film": "CuAl", "fit": 1}, "method": "One abrupt interface between two stoichiometric slabs in vacuum, at 0 K, with the film strained to the substrate. Indices are on the axes of each space group's standard setting. Each crystal was relaxed beforehand in r²SCAN+rVV10 in VASP. The learned potential PET-MAD ranked its faces and endings, and with D3 chose the arrangement, and but for magnetic metals and some other magnets set the film's thinning and inner displacements and each slab's far face, which DFT holds as they are. r²SCAN+rVV10 in our DFT code (PAW, 480 eV, dipole correction) relaxed up to 6 Å on each side of the interface, and the same atoms of each slab alone, for up to three pairs of endings. The values are those of the pair with the highest work of separation less the cost of its two cuts, which is the potential's less what the bare slabs gain in DFT. Band edges are those of the unstrained bulk crystals in HSE06, plus any spin–orbit shift from r²SCAN in VASP, lined up by the atoms' potentials in each slab's middle, and followed to the interface along any field there.", "check_against_measurements": {"summary": "The barriers were compared with published measurements on 249 pairs, whatever face was measured and with a pair's two barriers related by its measured gap, and were 0.45 eV off for electrons and 0.53 for holes (root mean square), with the largest misses on wide gaps. Their differences between two substrates under one metal beat predicting none, though for electrons only narrowly without the gaps of over 5 eV, but those between two metals on one substrate didn't: they were 0.44 eV off against 0.38, though 70% of those measured at 0.2 eV or more had the right sign. The works were compared with those of 62 pairs, mostly from liquid drops on ceramics or glass and then raised by 28% (the median by which the solid metals' calculated surface energies exceed their liquids' measured surface tensions), and were 0.76 J/m² too high on average, most of all on nitrides, SiC and diamond, and their differences were worse than predicting none (1.04 against 0.54 J/m²). The dipole is unchecked. Where two metals' barriers were calculated to differ by 0.65 eV or more, the measured difference was typically a third of that, so a ranking of metals is the calculation's, and may not hold in real contacts. The 25 electron barriers that were calculated at 0.6 eV or less, with 1.5 eV or more for holes, were 0.5 eV too low on average. About a fifth of the library was added after this comparison: most of its magnets, ordered alloys and semimetals, every crystal of over 24 atoms, and those with Pr, Nd or a noble gas. Eleven electron barriers with those metals, seven of them Cr's, were then 0.77 eV off, or 0.43 without Cr on BN, which was 2.2 eV too low. Three more were stopped unfinished.", "properties": {"electron barrier": {"bar": "missed, with an error in a change of substrate of 0.63 eV, against a bar of 0.40 and 1.31 for predicting no change", "least_change_taken_as_resolved": "0.65 eV"}, "hole barrier": {"bar": "missed, with an error in a change of substrate of 0.80 eV, against a bar of 0.40 and 1.71 for predicting no change", "least_change_taken_as_resolved": "0.8 eV"}}, "failed": {"a barrier's change between two metals on one substrate": "an error of 0.44 eV, against a bar of 0.40 and 0.38 for predicting no change", "work of separation": "an error in a change of 1.04 J/m², against a bar of 0.45 and 0.54 for predicting no change"}}, "known_limit": "Against measurements of liquid metals on crystals with a gap, this method's works of separation did worse than predicting no change. They are those of ideal, clean faces, and can be many times the measured ones, above all on diamond, SiC and nitrides. Our DFT code often warns that a k-mesh, which is shifted off Γ, lacks the crystal's symmetry. For 107 bulk crystals with that warning, the HSE06 gaps were within 0.1 eV of VASP's. Its effect on the slabs is untested.", "warnings": ["Nothing tests how far the two crystals would react in time, or whether this interface could be grown. Other faces, endings or oxygen contents can give very different values."], "substrate": {"formula": "MgCN2", "space_group": "R-3m", "lattice_lengths_A": [3.243, 3.243, 14.116], "face": "(01-12)", "cells_in_the_ending": 1, "outer_planes_before_relaxing": "N, MgC at 0.5 Å, N at 0.9 Å, N at 2.6 Å", "on_the_relaxed_bare_face": "each element's outermost atom lies at a depth of 0.0 Å for N, 0.3 Å for C and 0.5 Å for Mg", "hse06_gap_eV": 5.03, "r2scan_rvv10_gap_without_spin_orbit_coupling_eV": 4.21, "spin_orbit_coupling_included": false, "bare_ionisation_energy_eV": 6.16, "bare_electron_affinity_eV": 1.13}, "film": {"formula": "CuAl", "space_group": "C2/m", "lattice_lengths_A": [11.932, 4.062, 6.834], "face": "(10-1)", "cells_in_the_ending": 1, "outer_planes_before_relaxing": "CuAl, Al at 0.5 Å, Cu₃Al at 1.3 Å, Al at 2.1 Å", "on_the_relaxed_bare_face": "each element's outermost atom lies at a depth of 0.0 Å for Al and 0.3 Å for Cu", "note": "The lattice lengths are the unstrained crystal's, and the bare levels the strained film's.", "bare_work_function_eV": 4.57}, "fit": "2 cells of CuAl(10-1) on 5 of MgCN₂(01-12), with [010] along [4-3-11], in 82.1 Å² and 220 atoms; the film is strained by +3.9% and −0.7% in the plane and −0.9% along its normal", "values": {"electron_barrier_eV": 1.54, "hole_barrier_eV": 3.48, "work_of_separation_J_per_m2": 0.7, "shortest_distance_across_A": 1.96, "interface_dipole_eV": 1.89}, "standard_errors": {}, "definitions": {"electron_barrier_eV": "The substrate's conduction edge less the Fermi level.", "hole_barrier_eV": "The Fermi level less the substrate's valence edge.", "work_of_separation_J_per_m2": "The energy to part the interface into two relaxed slabs, with the film still strained.", "shortest_distance_across_A": "The shortest distance between an atom of the substrate and one of the film.", "interface_dipole_eV": "How far joining raises the film's levels against the substrate's, from where a common vacuum level puts them."}, "search": ["the learned potential PET-MAD, with D3's dispersion, relaxed 48 placings of 3 pairs of endings, and has a work of separation of 0.90 J/m² for this one", "MgCN₂ ends, before relaxing and in one cell of its face, in N, MgC at 0.5 Å, N at 0.9 Å, N at 2.6 Å", "CuAl ends, before relaxing and in one cell of its face, in CuAl, Al at 0.5 Å, Cu₃Al at 1.3 Å, Al at 2.1 Å"], "other_endings": ["in the same DFT with CuAl ending in Cu, Al at 0.3 Å, Cu₃Al at 1.1 Å, Al at 1.9 Å, which ranks 0.11 J/m² behind: electron barrier 2.12 eV, hole barrier 2.91 eV, dipole +1.19 eV and work of separation 0.62 J/m², with a bare work function of 4.43 eV for CuAl and Al–N nearest across (its joined cell's furthest atom, of N, moved 0.56 Å)", "in the same DFT with CuAl ending in Al, CuAl at 0.9 Å, Al at 1.3 Å, Cu₃Al at 2.1 Å, which ranks 0.17 J/m² behind: electron barrier 1.91 eV, hole barrier 3.12 eV, dipole +1.34 eV and work of separation 0.57 J/m², with a bare work function of 4.38 eV for CuAl and Al–N nearest across (its joined cell's furthest atom, of Al, moved 0.94 Å; less sure, for a rearranged bare slab)"], "bonding": "shortest distance across 1.96 Å (Al–N, the film's atom first); contacts within 1.17 times their covalent radii and 0.7 Å of both atoms' shortest: Al–N 3.7 per nm² at 1.96–2.15 Å, Cu–Mg 2.4 per nm² at 2.84–2.91 Å", "structure": {"cell_A": [[-6.486, 5.064, 0.0], [-3.243, -10.128, 0.0], [0.0, 0.0, 44.8]], "symbols": "N Mg C N N Mg C N N Mg C N N Mg C N N Mg C N N Mg C N N Mg C N N Mg C N N Mg C N N Mg C N N Mg C N N Mg C N N Mg C N N Mg C N N Mg C N N Mg C N N Mg C N N Mg C N N Mg C N N Mg C N N Mg C N N Mg C N N Mg C N N Mg C N N Mg C N N Mg C N N Mg C N N Mg C N N Mg C N N Mg C N N Mg C N N Mg C N N Mg C N N Mg C N N Mg C N Al Cu Al Cu Cu Al Cu Al Cu Al Al Cu Al Cu Cu Al Cu Al Cu Al Al Cu Al Cu Cu Al Cu Al Cu Al Al Cu Al Cu Cu Al Cu Al Cu Al Al Cu Al Cu Cu Al Cu Al Cu Al Al Cu Al Cu Cu Al Cu Al Cu Al Al Cu Al Cu Cu Al Cu Al Cu Al Al Cu Al Cu Cu Al Cu Al Cu Al", "substrate_atoms": 140, "positions_from_the_learned_potential_A": [[-4.87, -2.59, 6.95], [-3.24, -1.28, 7.39], [-4.86, -3.75, 7.27], [-4.86, -4.93, 7.64], [-3.24, -1.51, 9.52], [-4.87, -0.12, 9.88], [-6.49, -2.65, 9.93], [-6.49, -3.8, 10.35], [-4.86, -0.48, 12.07], [-6.49, -4.15, 12.52], [-4.86, -1.62, 12.52], [-4.86, -2.76, 12.97], [-3.24, -4.51, 14.67], [-4.86, -3.11, 15.13], [-3.24, -0.58, 15.13], [-6.49, -1.72, 15.58], [-4.86, -3.47, 17.28], [-6.49, -2.08, 17.74], [-4.86, -4.61, 17.74], [-4.86, -0.68, 18.19], [-3.27, -2.4, 20.02], [-4.87, -0.98, 20.33], [-6.46, -3.55, 20.36], [-6.42, -4.71, 20.73], [-4.89, -1.24, 22.85], [-6.49, -5.05, 22.83], [-4.89, -2.4, 23.2], [-4.9, -3.59, 23.53], [-4.87, 2.48, 6.95], [-6.49, -6.35, 7.39], [-4.86, 1.31, 7.27], [-4.86, 0.13, 7.64], [-6.49, -6.57, 9.52], [-8.11, -5.18, 9.88], [-6.49, 2.41, 9.93], [-6.49, 1.26, 10.35], [-8.11, -5.55, 12.07], [-6.49, 0.91, 12.52], [-4.86, 3.44, 12.52], [-4.86, 2.3, 12.97], [-3.24, 0.56, 14.67], [-4.86, 1.95, 15.13], [-6.49, -5.65, 15.13], [-6.49, 3.34, 15.58], [-4.86, 1.59, 17.28], [-6.49, 2.99, 17.74], [-4.86, 0.46, 17.74], [-8.11, -5.75, 18.19], [-6.47, -7.49, 19.93], [-8.11, -6.09, 20.27], [-6.52, 1.48, 20.43], [-6.52, 0.34, 20.9], [-4.86, 3.69, 22.48], [-6.55, 0.19, 23.03], [-4.93, 2.63, 23.07], [-5.02, 1.56, 23.67], [-1.62, -2.59, 6.95], [-6.49, 3.78, 7.39], [-1.62, -3.75, 7.27], [-1.62, -4.93, 7.64], [-6.49, 3.56, 9.52], [-1.62, -0.12, 9.88], [-3.24, -2.65, 9.93], [-3.24, -3.8, 10.35], [-1.62, -0.48, 12.07], [-3.24, -4.15, 12.52], [-1.62, -1.62, 12.52], [-1.62, -2.76, 12.97], [-6.49, 0.56, 14.67], [-1.62, -3.11, 15.13], [-6.49, 4.48, 15.13], [-3.24, -1.72, 15.58], [-1.62, -3.47, 17.28], [-3.24, -2.08, 17.74], [-1.62, -4.61, 17.74], [-1.62, -0.68, 18.19], [-6.51, 2.6, 19.97], [-1.65, -1.0, 20.37], [-3.22, -3.55, 20.42], [-3.18, -4.71, 20.83], [-1.65, -1.21, 22.72], [-3.25, -4.89, 22.97], [-1.66, -2.4, 23.03], [-1.67, -3.58, 23.3], [-4.87, -7.65, 6.95], [-3.24, -6.35, 7.39], [-4.86, -8.81, 7.27], [-1.62, 0.13, 7.64], [-3.24, -6.57, 9.52], [-4.87, -5.18, 9.88], [-3.24, 2.41, 9.93], [-3.24, 1.26, 10.35], [-4.86, -5.55, 12.07], [-3.24, 0.91, 12.52], [-4.86, -6.69, 12.52], [-4.86, -7.82, 12.97], [-3.24, -9.57, 14.67], [-4.86, -8.18, 15.13], [-3.24, -5.65, 15.13], [-6.49, -6.79, 15.58], [-4.86, -8.53, 17.28], [-6.49, -7.14, 17.74], [-1.62, 0.46, 17.74], [-4.86, -5.75, 18.19], [-3.2, -7.46, 19.98], [-4.83, -6.09, 20.31], [-3.27, 1.53, 20.42], [-3.31, 0.41, 20.93], [-4.8, -6.34, 22.58], [-3.2, 0.19, 23.08], [-4.76, -7.48, 23.02], [-4.72, -8.63, 23.44], [-8.11, -2.59, 6.95], [-6.49, -1.28, 7.39], [-8.11, -3.75, 7.27], [-8.11, -4.93, 7.64], [-6.49, -1.51, 9.52], [-8.11, -0.12, 9.88], [-3.24, -7.72, 9.93], [-3.24, -8.87, 10.35], [-8.11, -0.48, 12.07], [-3.24, -9.22, 12.52], [-8.11, -1.62, 12.52], [-8.11, -2.76, 12.97], [-6.49, -4.51, 14.67], [-8.11, -3.11, 15.13], [-6.49, -0.58, 15.13], [-3.24, -6.79, 15.58], [-8.11, -3.47, 17.28], [-3.24, -7.14, 17.74], [-8.11, -4.61, 17.74], [-8.11, -0.68, 18.19], [-6.49, -2.38, 20.01], [-8.1, -0.98, 20.21], [-3.24, -8.63, 20.35], [-3.27, -9.78, 20.73], [-8.12, -1.25, 23.47], [-3.24, -10.05, 22.88], [-8.08, -2.47, 23.14], [-8.05, -3.62, 22.86], [-2.34, -4.0, 37.85], [-3.93, 0.52, 37.57], [-5.47, -7.63, 37.02], [-4.67, 2.77, 36.73], [-6.27, -5.39, 36.52], [-6.25, 0.94, 36.85], [-4.58, -3.39, 36.53], [-7.02, -3.1, 35.96], [-5.3, -1.09, 35.45], [-6.88, 3.34, 35.21], [-7.27, -6.55, 34.54], [-5.51, -4.48, 34.34], [-3.77, -2.45, 34.03], [-6.29, -2.24, 33.39], [-1.37, -2.8, 33.2], [-7.85, -4.06, 33.32], [-6.18, 4.26, 33.05], [-5.43, 1.96, 32.48], [-6.93, -6.13, 32.15], [-5.22, -4.13, 31.94], [-5.62, -1.43, 31.2], [-3.91, 0.57, 30.99], [-5.41, -7.53, 30.66], [-4.67, 2.84, 30.08], [-6.23, -5.3, 29.96], [-6.23, 1.03, 29.83], [-4.54, -3.32, 29.74], [-7.08, -3.13, 29.13], [-5.32, -1.06, 28.82], [-6.82, 3.52, 28.57], [-7.28, -6.4, 27.91], [-5.55, -4.49, 27.72], [-3.82, -2.46, 27.24], [-6.31, -2.18, 26.72], [-1.27, -2.74, 26.56], [-7.92, -3.95, 26.29], [-6.15, 4.25, 26.31], [-5.29, 2.0, 25.69], [-6.85, -6.0, 25.62], [-5.3, -4.06, 25.37], [-5.59, -1.47, 37.85], [-0.68, -2.02, 37.57], [-8.72, -5.1, 37.02], [-1.43, 0.24, 36.73], [-3.03, -7.92, 36.52], [-3.01, -1.6, 36.85], [-7.82, -0.86, 36.53], [-3.78, -5.63, 35.96], [-2.05, -3.62, 35.45], [-3.64, 0.81, 35.21], [-4.03, -9.08, 34.54], [-2.27, -7.02, 34.34], [-7.01, 0.08, 34.03], [-3.05, -4.77, 33.39], [-4.62, -0.27, 33.2], [-4.61, -6.59, 33.32], [-2.93, 1.73, 33.05], [-2.19, -0.57, 32.48], [-3.68, -8.67, 32.15], [-8.46, -1.6, 31.94], [-2.37, -3.96, 31.2], [-0.67, -1.96, 30.99], [-8.65, -4.99, 30.66], [-1.41, 0.31, 30.07], [-2.99, -7.83, 29.95], [-2.98, -1.5, 29.83], [-7.78, -0.79, 29.76], [-3.83, -5.65, 29.12], [-2.06, -3.6, 28.8], [-3.58, 0.97, 28.61], [-3.93, -8.89, 27.89], [-2.27, -6.99, 27.72], [-6.97, 0.13, 27.21], [-3.02, -4.69, 26.67], [-4.56, -0.19, 26.6], [-4.57, -6.5, 26.36], [-2.94, 1.81, 26.47], [-2.12, -0.48, 26.31], [-3.83, -8.69, 25.46], [-8.44, -1.43, 25.39]], "relaxed_positions_A": [[-4.87, -2.59, 6.95], [-3.24, -1.28, 7.39], [-4.86, -3.75, 7.27], [-4.86, -4.93, 7.64], [-3.24, -1.51, 9.52], [-4.87, -0.12, 9.88], [-6.49, -2.65, 9.93], [-6.49, -3.8, 10.35], [-4.86, -0.48, 12.07], [-6.49, -4.15, 12.52], [-4.86, -1.62, 12.52], [-4.86, -2.76, 12.97], [-3.24, -4.51, 14.67], [-4.86, -3.11, 15.13], [-3.24, -0.58, 15.13], [-6.49, -1.72, 15.58], [-4.86, -3.47, 17.28], [-6.49, -2.08, 17.74], [-4.86, -4.61, 17.74], [-4.86, -0.68, 18.19], [-3.27, -2.41, 19.96], [-4.88, -1.0, 20.4], [-6.47, -3.55, 20.33], [-6.44, -4.71, 20.69], [-4.89, -1.24, 22.68], [-6.5, -5.05, 22.9], [-4.88, -2.38, 23.08], [-4.89, -3.56, 23.46], [-4.87, 2.48, 6.95], [-6.49, -6.35, 7.39], [-4.86, 1.31, 7.27], [-4.86, 0.13, 7.64], [-6.49, -6.57, 9.52], [-8.11, -5.18, 9.88], [-6.49, 2.41, 9.93], [-6.49, 1.26, 10.35], [-8.11, -5.55, 12.07], [-6.49, 0.91, 12.52], [-4.86, 3.44, 12.52], [-4.86, 2.3, 12.97], [-3.24, 0.56, 14.67], [-4.86, 1.95, 15.13], [-6.49, -5.65, 15.13], [-6.49, 3.34, 15.58], [-4.86, 1.59, 17.28], [-6.49, 2.99, 17.74], [-4.86, 0.46, 17.74], [-8.11, -5.75, 18.19], [-6.47, -7.48, 19.89], [-8.11, -6.09, 20.31], [-6.52, 1.47, 20.39], [-6.53, 0.34, 20.87], [-4.88, 3.69, 22.43], [-6.53, 0.18, 23.05], [-4.94, 2.61, 22.97], [-4.99, 1.54, 23.58], [-1.62, -2.59, 6.95], [-6.49, 3.78, 7.39], [-1.62, -3.75, 7.27], [-1.62, -4.93, 7.64], [-6.49, 3.56, 9.52], [-1.62, -0.12, 9.88], [-3.24, -2.65, 9.93], [-3.24, -3.8, 10.35], [-1.62, -0.48, 12.07], [-3.24, -4.15, 12.52], [-1.62, -1.62, 12.52], [-1.62, -2.76, 12.97], [-6.49, 0.56, 14.67], [-1.62, -3.11, 15.13], [-6.49, 4.48, 15.13], [-3.24, -1.72, 15.58], [-1.62, -3.47, 17.28], [-3.24, -2.08, 17.74], [-1.62, -4.61, 17.74], [-1.62, -0.68, 18.19], [-6.51, 2.6, 19.92], [-1.66, -1.0, 20.41], [-3.22, -3.56, 20.38], [-3.18, -4.7, 20.81], [-1.67, -1.2, 22.6], [-3.25, -4.9, 23.03], [-1.66, -2.4, 22.93], [-1.66, -3.56, 23.23], [-4.87, -7.65, 6.95], [-3.24, -6.35, 7.39], [-4.86, -8.81, 7.27], [-1.62, 0.13, 7.64], [-3.24, -6.57, 9.52], [-4.87, -5.18, 9.88], [-3.24, 2.41, 9.93], [-3.24, 1.26, 10.35], [-4.86, -5.55, 12.07], [-3.24, 0.91, 12.52], [-4.86, -6.69, 12.52], [-4.86, -7.82, 12.97], [-3.24, -9.57, 14.67], [-4.86, -8.18, 15.13], [-3.24, -5.65, 15.13], [-6.49, -6.79, 15.58], [-4.86, -8.53, 17.28], [-6.49, -7.14, 17.74], [-1.62, 0.46, 17.74], [-4.86, -5.75, 18.19], [-3.2, -7.47, 19.93], [-4.83, -6.09, 20.35], [-3.27, 1.52, 20.37], [-3.32, 0.4, 20.86], [-4.81, -6.3, 22.5], [-3.22, 0.2, 23.09], [-4.79, -7.47, 22.87], [-4.77, -8.62, 23.25], [-8.11, -2.59, 6.95], [-6.49, -1.28, 7.39], [-8.11, -3.75, 7.27], [-8.11, -4.93, 7.64], [-6.49, -1.51, 9.52], [-8.11, -0.12, 9.88], [-3.24, -7.72, 9.93], [-3.24, -8.87, 10.35], [-8.11, -0.48, 12.07], [-3.24, -9.22, 12.52], [-8.11, -1.62, 12.52], [-8.11, -2.76, 12.97], [-6.49, -4.51, 14.67], [-8.11, -3.11, 15.13], [-6.49, -0.58, 15.13], [-3.24, -6.79, 15.58], [-8.11, -3.47, 17.28], [-3.24, -7.14, 17.74], [-8.11, -4.61, 17.74], [-8.11, -0.68, 18.19], [-6.5, -2.38, 19.96], [-8.1, -1.0, 20.26], [-3.24, -8.64, 20.31], [-3.27, -9.79, 20.69], [-8.1, -1.25, 23.34], [-3.24, -10.05, 22.96], [-8.07, -2.46, 23.0], [-8.06, -3.63, 22.78], [-2.32, -4.0, 37.83], [-3.9, 0.52, 37.55], [-5.45, -7.63, 37.0], [-4.65, 2.77, 36.71], [-6.25, -5.39, 36.5], [-6.22, 0.94, 36.83], [-4.56, -3.39, 36.5], [-7.0, -3.1, 35.94], [-5.27, -1.09, 35.42], [-6.86, 3.34, 35.18], [-7.25, -6.55, 34.52], [-5.49, -4.48, 34.32], [-3.74, -2.45, 34.0], [-6.27, -2.24, 33.37], [-1.35, -2.8, 33.17], [-7.83, -4.06, 33.3], [-6.15, 4.26, 33.03], [-5.41, 1.96, 32.46], [-6.9, -6.13, 32.13], [-5.2, -4.13, 31.92], [-5.59, -1.43, 31.18], [-3.89, 0.57, 30.97], [-5.38, -7.53, 30.64], [-4.64, 2.85, 30.04], [-6.19, -5.29, 29.91], [-6.2, 1.05, 29.78], [-4.52, -3.33, 29.7], [-7.01, -3.09, 29.07], [-5.28, -1.04, 28.76], [-6.78, 3.54, 28.53], [-7.25, -6.42, 27.86], [-5.54, -4.51, 27.66], [-3.79, -2.45, 27.18], [-6.26, -2.15, 26.63], [-1.24, -2.72, 26.5], [-7.85, -3.94, 26.23], [-6.11, 4.27, 26.26], [-5.24, 2.04, 25.66], [-6.8, -6.0, 25.55], [-5.24, -4.01, 25.33], [-5.56, -1.47, 37.83], [-0.66, -2.02, 37.55], [-8.69, -5.1, 37.0], [-1.41, 0.24, 36.71], [-3.0, -7.92, 36.5], [-2.98, -1.6, 36.83], [-7.8, -0.86, 36.5], [-3.76, -5.63, 35.94], [-2.03, -3.62, 35.42], [-3.61, 0.81, 35.18], [-4.01, -9.08, 34.52], [-2.25, -7.02, 34.32], [-6.98, 0.08, 34.0], [-3.03, -4.77, 33.37], [-4.59, -0.27, 33.17], [-4.59, -6.59, 33.3], [-2.91, 1.73, 33.03], [-2.17, -0.57, 32.46], [-3.66, -8.67, 32.13], [-8.44, -1.6, 31.92], [-2.35, -3.96, 31.18], [-0.65, -1.96, 30.97], [-8.63, -4.99, 30.64], [-1.38, 0.32, 30.04], [-2.94, -7.82, 29.9], [-2.95, -1.49, 29.8], [-7.75, -0.79, 29.74], [-3.78, -5.62, 29.05], [-2.02, -3.59, 28.74], [-3.53, 0.98, 28.57], [-3.94, -8.88, 27.86], [-2.23, -6.98, 27.68], [-6.97, 0.13, 27.12], [-2.98, -4.66, 26.57], [-4.52, -0.17, 26.54], [-4.52, -6.47, 26.23], [-2.89, 1.82, 26.42], [-2.07, -0.45, 26.18], [-3.73, -8.64, 25.45], [-8.43, -1.47, 25.33]], "largest_force_eV_per_A": 0.074}, "run_times": ["structure search with the learned potential PET-MAD and D3 (220 atoms): 908 s on 16 vCPUs (AMD EPYC).", "r²SCAN+rVV10 potentials and edges of a bulk crystal in our DFT code (4 atoms): 4 s on 16 vCPUs (AMD EPYC).", "HSE06 band edges of a bulk crystal in our DFT code (4 atoms): 6 s on 16 vCPUs (AMD EPYC).", "r²SCAN+rVV10 relaxation of a slab in our DFT code, 7 runs (80 to 220 atoms): 54 to 1,026 s each on 16 vCPUs (AMD EPYC, Intel Xeon).", "r²SCAN+rVV10 single point of a slab in our DFT code, 7 runs (80 to 220 atoms): 75 to 603 s each on 16 vCPUs (AMD EPYC, Intel Xeon)."]}